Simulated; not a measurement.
{"solid": "HfN", "about": "A crystal that was calculated as a possible film or rival in conductors' atomic layer deposition. It may be unstable, or no solid at these temperatures. It was relaxed from a database's structure, with no shaking. No other forms were searched, so this needn't be the lowest or the usual one.", "method": "Plane-wave PAW DFT, with no Hubbard U or spin–orbit coupling. rev-vdW-DF2 made the structures, and the other functionals are single points on those. Each energy had a search for lower electronic states, and is extrapolated to no smearing. optB88-vdW is close kin to rev-vdW-DF2, so their agreement shows little, and RPBE has no dispersion, which leaves layered and molecular crystals strained or unbound. Every functional's thermal terms come from rev-vdW-DF2's harmonic phonons (by phonopy), at a fixed volume, with no electronic, magnetic or configurational entropy. Melting, sublimation and other changes of phase are ignored.", "lab_check": "This sort of solid hasn't been checked against measurements here.", "formation_in_eV_an_atom": {"from": "solid Hf and N₂ as an ideal gas at 1 bar", "static_energy": {"rev-vdW-DF2": -1.849, "r²SCAN+rVV10": -1.969, "optB88-vdW": -1.868, "RPBE": -1.459}, "agreement_on_that": "The methods agree on the sign, and range over 0.51 eV an atom, or 29% of their mean.", "enthalpy_at_298_K": {"rev-vdW-DF2": -1.852, "r²SCAN+rVV10": -1.972, "optB88-vdW": -1.871, "RPBE": -1.462}, "free_energy_at_200_°C": {"rev-vdW-DF2": -1.624, "r²SCAN+rVV10": -1.744, "optB88-vdW": -1.643, "RPBE": -1.233}, "free_energy_at_300_°C": {"rev-vdW-DF2": -1.576, "r²SCAN+rVV10": -1.696, "optB88-vdW": -1.595, "RPBE": -1.186}, "free_energy_at_400_°C": {"rev-vdW-DF2": -1.53, "r²SCAN+rVV10": -1.65, "optB88-vdW": -1.549, "RPBE": -1.14}}, "in_rev-vdW-DF2": {"space_group": "Fm-3m (225)", "volume_in_Å³_an_atom": 11.61, "shortest_distances_in_Å": {"Hf–Hf": 3.203, "Hf–N": 2.265, "N–N": 3.203}, "structure": {"cell": {"a_Å": 3.203, "b_Å": 3.203, "c_Å": 3.203, "alpha": 60.0, "beta": 60.0, "gamma": 60.0}, "fractional_positions": "Hf 0.0000 0.0000 0.0000; N 0.5000 0.5000 0.5000"}, "phonons": {"atoms_in_the_supercell": 40, "highest_in_cm⁻¹_with_no_LO–TO_splitting": 526, "zero_point_energy_in_eV_an_atom": 0.058, "entropy_at_298_K_in_J/K_a_mole_of_formula_units": 46.3}}, "run_times": ["rev-vdW-DF2 relaxation of a crystal (2 atoms): 8 s on 16 vCPUs (Intel Xeon).", "rev-vdW-DF2 single point, with a search for lower electronic states (2 atoms): 9 s on 16 vCPUs (AMD EPYC).", "r²SCAN+rVV10 single point, with a search for lower electronic states (2 atoms): 9 s on 16 vCPUs (AMD EPYC).", "optB88-vdW single point, with a search for lower electronic states (2 atoms): 10 s on 16 vCPUs (Intel Xeon).", "RPBE single point, with a search for lower electronic states (2 atoms): 13 s on 16 vCPUs (Intel Xeon).", "rev-vdW-DF2 forces for phonopy's finite displacements, in the DFT code (40 atoms): 83 s on 16 vCPUs (Intel Xeon)."]}